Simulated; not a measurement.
{"series": "Crystals of Br and Mo", "what_changes": "the composition, and with it the structure", "about": "These values are gathered from the members' own records, and the series may have further members that aren't given here. A pair of members is compared in the methods that have both. The methods disagree on it if two put it in opposite orders, each by more than any stated margin, and it's otherwise too close to tell if one is within that margin. Signs are counted likewise. A percentage is null where the mean size is within the margin. Agreement between methods doesn't show that they're right.", "quantities": [{"quantity": "the static energy of formation from the elements, in eV an atom", "methods_and_checks": ["Plane-wave PAW DFT, with no Hubbard U or spin–orbit coupling. rev-vdW-DF2 made the structures, and the other functionals are single points on those. Each energy had a search for lower electronic states, and is extrapolated to no smearing. optB88-vdW is close kin to rev-vdW-DF2, so their agreement shows little, and RPBE has no dispersion, which leaves layered and molecular crystals strained or unbound. Br is counted from the free molecule. This sort of solid hasn't been checked against measurements here."], "members": [{"member": "MoBr4 in C2/m (12)", "rev-vdW-DF2": -0.778, "r²SCAN+rVV10": -0.884, "optB88-vdW": -0.853, "RPBE": -0.46}, {"member": "MoBr3 in P6_3/mcm (193)", "rev-vdW-DF2": -0.774, "r²SCAN+rVV10": -1.005, "optB88-vdW": -0.862, "RPBE": -0.567}, {"member": "MoBr2 in Cmce (64)", "rev-vdW-DF2": -0.869, "r²SCAN+rVV10": -0.988, "optB88-vdW": -0.929, "RPBE": -0.673}], "agreement": {"margin": 0.01, "all methods": {"on_each_member's_sign": {"agree": 3, "disagree": 0}, "on_each_pair's_order": {"agree": 1, "disagree": 1, "too_close_to_tell": 1}}, "r²SCAN+rVV10 against rev-vdW-DF2": {"on_each_member's_sign": {"agree": 3, "disagree": 0}, "on_each_pair's_order": {"agree": 1, "disagree": 1, "too_close_to_tell": 1}, "mean_difference": -0.152, "mean_absolute_difference_as_percent_of_the_mean_size": 18.8, "mean_absolute_difference_in_changes_between_members_as_percent_of_their_mean_size": 131.6}, "optB88-vdW against rev-vdW-DF2": {"on_each_member's_sign": {"agree": 3, "disagree": 0}, "on_each_pair's_order": {"agree": 2, "disagree": 0, "too_close_to_tell": 1}, "mean_difference": -0.0743, "mean_absolute_difference_as_percent_of_the_mean_size": 9.2, "mean_absolute_difference_in_changes_between_members_as_percent_of_their_mean_size": 29.5}, "RPBE against rev-vdW-DF2": {"on_each_member's_sign": {"agree": 3, "disagree": 0}, "on_each_pair's_order": {"agree": 2, "disagree": 0, "too_close_to_tell": 1}, "mean_difference": 0.24, "mean_absolute_difference_as_percent_of_the_mean_size": 29.8, "mean_absolute_difference_in_changes_between_members_as_percent_of_their_mean_size": 128.4}}}]}